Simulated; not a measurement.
{"material": "Pca2₁ HfO₂(100) on P4/nmm Ba₂OTe(001)", "family": "junctions of semiconductors and insulators", "design": {"substrate": "Ba2OTe", "film": "HfO2 Pca2_1", "fit": 1}, "method": "One abrupt interface between two stoichiometric slabs in vacuum, at 0 K, with the film strained to the substrate. Indices are on the axes of each space group's standard setting. Each crystal was relaxed beforehand in r²SCAN+rVV10 in VASP. The learned potential PET-MAD ranked its faces and endings, and with D3 chose the arrangement, and but for magnetic metals and some other magnets set the film's thinning and inner displacements and each slab's far face, which DFT holds as they are. r²SCAN+rVV10 in our DFT code (PAW, 480 eV, dipole correction) relaxed up to 6 Å on each side of the interface, and the same atoms of each slab alone, for up to three pairs of endings. The values are those of the pair with the highest work of separation less the cost of its two cuts, which is the potential's less what the bare slabs gain in DFT. Band edges are those of the unstrained bulk crystals in HSE06, plus any spin–orbit shift from r²SCAN in VASP, lined up by the atoms' potentials in each slab's middle, and followed to the interface along any field there.", "check_against_measurements": {"summary": "The valence offsets were compared with published measurements on 103 pairs, whatever face was measured, and the conduction offsets on 40, many of them derived from measured gaps. They were 0.91 and 0.93 eV off (root mean square). Half of the valence offsets were within 0.38 eV, but 19 missed by over 1 eV, and the worst by 3.9 eV. Sorted afterwards, those with a face that is said to be made neutral by a partly filled plane, or with a warning of a field, did no better than predicting no change, and those with a gap of over 6 eV were about 1.2 eV off. The work and the dipole are unchecked. About a fifth of the library was added after this comparison: most of its magnets, ordered alloys and semimetals, every crystal of over 24 atoms, and those with Pr, Nd or a noble gas.", "properties": {"valence offset": {"bar": "missed, with a mean error in a change of 0.92 eV, against a bar of 0.35 and 1.76 for predicting no change", "least_change_taken_as_resolved": "0.95 eV"}, "conduction offset": {"bar": "missed, with a mean error in a change of 0.70 eV, against a bar of 0.35 and 1.42 for predicting no change", "least_change_taken_as_resolved": "0.95 eV"}}}, "warnings": ["Nothing tests how far the two crystals would react in time, or whether this interface could be grown. Other faces, endings or oxygen contents can give very different values."], "caution": "Some of these results are doubtful; see the notes after them.", "substrate": {"formula": "Ba2OTe", "space_group": "P4/nmm", "lattice_lengths_A": [5.042, 5.042, 9.982], "face": "(001)", "cells_in_the_ending": 1, "outer_planes_before_relaxing": "Ba, Te at 0.4 Å, O at 2.4 Å", "on_the_relaxed_bare_face": "each element's outermost atom lies at a depth of 0.0 Å for Ba, 0.3 Å for Te and 2.4 Å for O", "hse06_gap_eV": 2.42, "r2scan_rvv10_gap_without_spin_orbit_coupling_eV": 2.1, "spin_orbit_coupling_included": true, "bare_ionisation_energy_eV": 4.44, "bare_electron_affinity_eV": 2.02}, "film": {"formula": "HfO2", "space_group": "Pca2_1", "lattice_lengths_A": [5.223, 5.015, 5.037], "face": "(100)", "cells_in_the_ending": 1, "outer_planes_before_relaxing": "O, O at 0.5 Å, Hf at 1.1 Å, Hf at 1.4 Å (the cut goes through a plane of O₂, and leaves it partly filled, with O)", "on_the_relaxed_bare_face": "each element's outermost atom lies at a depth of 0.0 Å for O and 0.9 Å for Hf", "note": "The lattice lengths are the unstrained crystal's, and the bare levels the strained film's.", "hse06_gap_eV": 6.04, "r2scan_rvv10_gap_without_spin_orbit_coupling_eV": 4.95, "spin_orbit_coupling_included": true, "bare_ionisation_energy_eV": 8.8, "bare_electron_affinity_eV": 2.76}, "fit": "1 cell of HfO₂(100) on 1 of Ba₂OTe(001), with [001] along [100], in 25.4 Å² and 58 atoms; the film is strained by +0.5% and +0.1% in the plane and +0.0% along its normal", "values": {"valence_offset_eV": -2.85, "conduction_offset_eV": 0.78, "work_of_separation_J_per_m2": 0.77, "shortest_distance_across_A": 2.81, "interface_dipole_eV": 1.51, "alignment": "straddling (type I), with the lower conduction edge in Ba₂OTe and the higher valence edge in Ba₂OTe"}, "standard_errors": {}, "definitions": {"valence_offset_eV": "The film's valence edge less the substrate's.", "conduction_offset_eV": "The film's conduction edge less the substrate's.", "work_of_separation_J_per_m2": "The energy to part the interface into two relaxed slabs, with the film still strained.", "shortest_distance_across_A": "The shortest distance between an atom of the substrate and one of the film.", "interface_dipole_eV": "How far joining raises the film's levels against the substrate's, from where a common vacuum level puts them."}, "search": ["the learned potential PET-MAD, with D3's dispersion, relaxed 32 placings, and has a work of separation of 0.86 J/m² for this one", "Ba₂OTe ends, before relaxing and in one cell of its face, in Ba, Te at 0.4 Å, O at 2.4 Å", "HfO₂ ends, before relaxing and in one cell of its face, in O, O at 0.5 Å, Hf at 1.1 Å, Hf at 1.4 Å (the cut goes through a plane of O₂, and leaves it partly filled, with O)"], "other_endings": [], "bonding": "shortest distance across 2.81 Å (O–Ba, the film's atom first); contacts within 1.17 times their covalent radii and 0.7 Å of both atoms' shortest: O–Ba 7.9 per nm² at 2.81–2.87 Å, Hf–Te 3.9 per nm² at 3.17 Å", "structure": {"cell_A": [[5.042, 0.0, 0.0], [0.0, 5.042, 0.0], [0.0, 0.0, 50.4]], "symbols": "Ba Te O Ba Ba O Te Ba Ba Te O Ba Ba O Te Ba O O Hf Hf O O O O Hf Hf O O O O Hf Hf O O O O Hf Hf O O O O Hf Hf O O O O Hf Hf O O O O Hf Hf O O", "substrate_atoms": 16, "positions_from_the_learned_potential_A": [[0.0, 2.52, 6.84], [2.52, 0.0, 7.16], [0.0, 2.53, 9.22], [5.04, 5.04, 10.12], [2.51, 2.52, 10.12], [2.52, 0.0, 11.0], [0.0, 2.52, 13.08], [2.52, 0.0, 13.44], [0.0, 2.52, 16.75], [2.52, 0.0, 17.1], [0.0, 2.52, 19.19], [5.03, 5.04, 20.09], [2.52, 2.52, 20.09], [2.5, 5.03, 20.91], [5.03, 2.51, 23.02], [2.51, 5.02, 23.39], [3.72, 1.31, 43.56], [1.04, 3.89, 43.38], [2.44, 0.11, 42.63], [4.9, 2.55, 42.46], [3.35, 3.63, 41.77], [1.19, 1.24, 41.53], [3.7, 1.21, 40.98], [0.76, 3.61, 40.65], [2.43, 2.53, 40.05], [4.92, 0.13, 39.73], [3.19, 4.17, 39.15], [1.17, 1.5, 38.75], [3.68, 1.51, 38.43], [0.62, 4.19, 37.96], [2.43, 0.15, 37.43], [4.95, 2.5, 37.09], [3.15, 3.49, 36.56], [1.17, 1.12, 36.04], [3.69, 1.12, 35.87], [0.63, 3.49, 35.35], [2.43, 2.5, 34.82], [4.95, 0.15, 34.48], [3.14, 4.19, 33.95], [1.17, 1.52, 33.43], [3.69, 1.52, 33.26], [0.62, 4.19, 32.74], [2.43, 0.15, 32.21], [4.95, 2.5, 31.87], [3.15, 3.49, 31.34], [1.17, 1.16, 30.88], [3.72, 1.15, 30.47], [0.67, 3.53, 30.11], [2.39, 2.55, 29.6], [5.0, 0.14, 29.19], [3.37, 4.01, 28.62], [1.51, 1.18, 28.39], [4.07, 1.28, 27.48], [0.88, 3.83, 27.37], [2.5, 5.03, 26.94], [0.0, 2.49, 26.22], [3.54, 3.81, 25.74], [1.49, 1.19, 25.67]], "relaxed_positions_A": [[0.0, 2.52, 6.84], [2.52, 0.0, 7.16], [0.0, 2.53, 9.22], [5.04, 5.04, 10.12], [2.51, 2.52, 10.12], [2.52, 0.0, 11.0], [0.0, 2.52, 13.08], [2.52, 0.0, 13.44], [0.0, 2.52, 16.75], [2.52, 0.0, 17.1], [0.0, 2.52, 19.19], [5.03, 5.04, 20.07], [2.52, 2.52, 20.07], [2.51, 5.04, 20.93], [5.02, 2.52, 23.07], [2.51, 5.03, 23.4], [3.75, 1.31, 43.6], [1.07, 3.89, 43.42], [2.48, 0.11, 42.66], [4.94, 2.55, 42.49], [3.39, 3.63, 41.8], [1.22, 1.24, 41.56], [3.73, 1.22, 41.01], [0.79, 3.61, 40.68], [2.46, 2.53, 40.08], [4.96, 0.13, 39.76], [3.22, 4.17, 39.18], [1.2, 1.5, 38.78], [3.72, 1.51, 38.46], [0.65, 4.19, 37.99], [2.47, 0.15, 37.46], [4.98, 2.5, 37.12], [3.18, 3.49, 36.59], [1.2, 1.12, 36.07], [3.72, 1.12, 35.9], [0.66, 3.49, 35.38], [2.46, 2.5, 34.85], [4.99, 0.15, 34.51], [3.17, 4.19, 33.98], [1.2, 1.52, 33.46], [3.73, 1.52, 33.29], [0.65, 4.19, 32.77], [2.47, 0.15, 32.24], [4.98, 2.5, 31.9], [3.18, 3.49, 31.37], [1.2, 1.16, 30.94], [3.75, 1.15, 30.52], [0.7, 3.53, 30.15], [2.42, 2.54, 29.63], [5.02, 0.11, 29.2], [3.36, 4.02, 28.66], [1.51, 1.18, 28.44], [4.07, 1.29, 27.52], [0.88, 3.84, 27.41], [2.5, 5.04, 26.96], [0.0, 2.51, 26.24], [3.53, 3.82, 25.79], [1.5, 1.2, 25.73]], "largest_force_eV_per_A": 0.059}, "notes_on_the_results": {"warnings": ["HfO₂'s bare levels, and so the dipole, are those of its partly filled plane, and may be far from a real surface's. So may the line-up, where the crystals hardly bond."]}, "run_times": ["structure search with the learned potential PET-MAD and D3 (58 atoms): 137 s on 16 vCPUs (Intel Xeon).", "r²SCAN+rVV10 potentials and edges of a bulk crystal in our DFT code, 2 runs (8 to 12 atoms): 6 to 10 s each on 16 vCPUs (AMD EPYC, Intel Xeon).", "HSE06 band edges of a bulk crystal in our DFT code, 2 runs (8 to 12 atoms): 8 to 11 s each on 16 vCPUs (AMD EPYC).", "r²SCAN+rVV10 relaxation of a slab in our DFT code, 3 runs (16 to 58 atoms): 25 to 482 s each on 16 vCPUs (Intel Xeon).", "r²SCAN+rVV10 single point of a slab in our DFT code, 3 runs (16 to 58 atoms): 17 to 167 s each on 16 vCPUs (Intel Xeon)."]}